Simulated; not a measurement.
{"material": "Fm-3m TbTe(100) on P4₁2₁2 SiO₂(001)", "family": "metals on semiconductors and insulators", "design": {"substrate": "SiO2 P4_12_12", "film": "TbTe", "fit": 1}, "method": "One abrupt interface between two stoichiometric slabs in vacuum, at 0 K, with the film strained to the substrate. Indices are on the axes of each space group's standard setting. Each crystal was relaxed beforehand in r²SCAN+rVV10 in VASP. The learned potential PET-MAD ranked its faces and endings, and with D3 chose the arrangement, and but for magnetic metals and some other magnets set the film's thinning and inner displacements and each slab's far face, which DFT holds as they are. r²SCAN+rVV10 in our DFT code (PAW, 480 eV, dipole correction) relaxed up to 6 Å on each side of the interface, and the same atoms of each slab alone, for up to three pairs of endings. The values are those of the pair with the highest work of separation less the cost of its two cuts, which is the potential's less what the bare slabs gain in DFT. That pair's bare substrate is then looked up in a table, made once beforehand, of the slabs that this library's calculations relaxed for the same cut of that face. The lowest in the same cell and on the same k-mesh is taken, unless one on another mesh, or in a smaller cell that tiles this one, is clearly lower. Any with more paired anions is passed over. The table's slab is run as it stands, in this cell and on this k-mesh, and here it's 0.98 J/m² lower than the search's own. So the work of separation, the substrate's bare levels and the dipole are that slab's. The bare film is the search's own, and may not be its lowest. The field that carries the joined cell's band edges to the interface is still fitted with the search's own slab. Band edges are those of the unstrained bulk crystals in HSE06, plus any spin–orbit shift, lined up by the atoms' potentials in each slab's middle, and followed to the interface along any field there.", "check_against_measurements": {"summary": "The barriers were compared with published measurements on 249 pairs, whatever face was measured and with a pair's two barriers related by its measured gap, and were 0.45 eV off for electrons and 0.53 for holes (root mean square), with the largest misses on wide gaps. Their differences between two substrates under one metal beat predicting none, though for electrons only narrowly without the gaps of over 5 eV, but those between two metals on one substrate didn't: they were 0.44 eV off against 0.38, though 70% of those measured at 0.2 eV or more had the right sign. The works were compared with those of 62 pairs, mostly from liquid drops on ceramics or glass and then raised by 28% (the median by which the solid metals' calculated surface energies exceed their liquids' measured surface tensions), and were 0.76 J/m² too high on average, most of all on nitrides, SiC and diamond, and their differences were worse than predicting none (1.04 against 0.54 J/m²). The dipole is unchecked. Where two metals' barriers were calculated to differ by 0.65 eV or more, the measured difference was typically a third of that, so a ranking of metals is the calculation's, and may not hold in real contacts. The 25 electron barriers that were calculated at 0.6 eV or less, with 1.5 eV or more for holes, were 0.5 eV too low on average. About a fifth of the library was added after this comparison: most of its magnets, ordered alloys and semimetals, every crystal of over 24 atoms, and those with Pr, Nd or a noble gas. Eleven electron barriers with those metals, seven of them Cr's, were then 0.77 eV off, or 0.43 without Cr on BN, which was 2.2 eV too low. Three more were stopped unfinished.", "properties": {"electron barrier": {"bar": "missed, with an error in a change of substrate of 0.63 eV, against a bar of 0.40 and 1.31 for predicting no change", "least_change_taken_as_resolved": "0.65 eV"}, "hole barrier": {"bar": "missed, with an error in a change of substrate of 0.80 eV, against a bar of 0.40 and 1.71 for predicting no change", "least_change_taken_as_resolved": "0.8 eV"}}, "failed": {"a barrier's change between two metals on one substrate": "an error of 0.44 eV, against a bar of 0.40 and 0.38 for predicting no change", "work of separation": "an error in a change of 1.04 J/m², against a bar of 0.45 and 0.54 for predicting no change"}}, "known_limit": "Against measurements of liquid metals on crystals with a gap, this method's works of separation did worse than predicting no change. They are those of ideal, clean faces, and can be many times the measured ones, above all on diamond, SiC and nitrides. Where our DFT code holds a lanthanide's 4f shell in the core, it uses pslibrary's PAW files with an added f projector. That projector was set by agreement with VASP, so a repeat in VASP isn't wholly independent.", "warnings": ["The 4f electrons of Tb are held in the core, as for a trivalent atom, by pslibrary's PAW files with an added f projector that was set by agreement with VASP.", "Nothing tests how far the two crystals would react in time, or whether this interface could be grown. Other faces, endings or oxygen contents can give very different values."], "caution": "Some of these results are doubtful; see the notes after them.", "substrate": {"formula": "SiO2", "space_group": "P4_12_12", "lattice_lengths_A": [4.954, 4.954, 6.855], "face": "(001)", "cells_in_the_ending": 1, "outer_planes_before_relaxing": "O, Si at 1.3 Å, O at 1.7 Å, O at 2.5 Å", "on_the_relaxed_bare_face": "each element's outermost atom lies at a depth of 0.0 Å for O and 1.2 Å for Si", "hse06_gap_eV": 7.56, "r2scan_rvv10_gap_without_spin_orbit_coupling_eV": 6.27, "spin_orbit_coupling_included": false, "bare_ionisation_energy_eV": 9.43, "bare_electron_affinity_eV": 1.87}, "film": {"formula": "TbTe", "space_group": "Fm-3m", "lattice_lengths_A": [6.145, 6.145, 6.145], "face": "(100)", "cells_in_the_ending": 1, "outer_planes_before_relaxing": "TbTe, TbTe at 3.1 Å", "on_the_relaxed_bare_face": "each element's outermost atom lies at a depth of 0.0 Å for Te and 0.6 Å for Tb", "note": "The lattice lengths are the unstrained crystal's, and the bare levels the strained film's.", "bare_work_function_eV": 3.14}, "fit": "5 cells of TbTe(100) on 4 of SiO₂(001), with [031] along [100], in 98.2 Å² and 172 atoms; the film is strained by +2.0% and +2.0% in the plane and −0.3% along its normal", "values": {"electron_barrier_eV": 2.63, "hole_barrier_eV": 4.93, "work_of_separation_J_per_m2": 0.82, "shortest_distance_across_A": 2.03, "interface_dipole_eV": -1.36}, "standard_errors": {}, "definitions": {"electron_barrier_eV": "The substrate's conduction edge less the Fermi level.", "hole_barrier_eV": "The Fermi level less the substrate's valence edge.", "work_of_separation_J_per_m2": "The energy to part the interface into two relaxed slabs, with the film still strained.", "shortest_distance_across_A": "The shortest distance between an atom of the substrate and one of the film.", "interface_dipole_eV": "How far joining raises the film's levels against the substrate's, from where a common vacuum level puts them."}, "search": ["the learned potential PET-MAD, with D3's dispersion, relaxed 32 placings of 2 pairs of endings, and has a work of separation of 1.71 J/m² for this one, against its own bare slabs", "SiO₂ ends, before relaxing and in one cell of its face, in O, Si at 1.3 Å, O at 1.7 Å, O at 2.5 Å", "TbTe ends, before relaxing and in one cell of its face, in TbTe, TbTe at 3.1 Å", "the potential has no spin, and was given Y in place of Tb"], "other_endings": ["with SiO₂ ending in O, Si at 0.4 Å, O at 0.9 Å, O at 1.7 Å, the search's own cells rank 0.31 J/m² behind in the same DFT, and that pair was taken no further"], "bonding": "shortest distance across 2.03 Å (Tb–O, the film's atom first); contacts within 1.17 times their covalent radii and 0.7 Å of both atoms' shortest: Tb–O 4.1 per nm² at 2.03–2.05 Å", "structure": {"cell_A": [[9.907, 0.0, 0.0], [0.0, 9.907, 0.0], [0.0, 0.0, 44.8]], "symbols": "O Si O O Si O O Si O O Si O O Si O O Si O O Si O O Si O O Si O O Si O O Si O O Si O O Si O O Si O O Si O O Si O O Si O O Si O O Si O O Si O O Si O O Si O O Si O O Si O O Si O O Si O O Si O O Si O O Si O O Si O O Si O O Si O O Si O O Si O O Si O O Si O O Si O O Si O O Si O O Si O O Si O O Si O O Si O O Si O Tb Te Tb Te Tb Te Tb Te Tb Te Tb Te Tb Te Tb Te Tb Te Tb Te Tb Te Tb Te Tb Te Tb Te Tb Te Tb Te Tb Te Tb Te Tb Te Tb Te", "substrate_atoms": 132, "positions_from_the_learned_potential_A": [[3.04, 1.3, 6.99], [1.91, 0.94, 7.92], [1.26, 4.46, 8.22], [1.22, 1.94, 8.99], [1.5, 3.45, 9.46], [3.04, 3.63, 9.94], [0.56, 3.79, 10.72], [3.99, 3.99, 11.19], [3.77, 0.57, 11.64], [3.65, 3.05, 12.46], [3.44, 1.51, 12.91], [1.91, 1.3, 13.36], [4.38, 1.17, 14.17], [0.96, 0.96, 14.62], [1.17, 4.38, 15.07], [1.3, 1.91, 15.88], [1.51, 3.44, 16.33], [3.05, 3.65, 16.78], [0.57, 3.78, 17.6], [3.99, 3.99, 18.05], [3.78, 0.57, 18.5], [3.65, 3.05, 19.31], [3.44, 1.51, 19.76], [1.88, 1.41, 20.17], [4.38, 1.11, 21.03], [0.93, 0.95, 21.37], [1.17, 4.49, 22.09], [1.11, 1.87, 22.68], [1.46, 3.35, 23.18], [3.02, 3.31, 23.59], [0.48, 3.57, 24.49], [3.88, 2.42, 24.67], [3.13, 2.74, 26.09], [3.04, 6.25, 6.99], [1.91, 5.9, 7.92], [1.26, 9.41, 8.22], [1.22, 6.89, 8.99], [1.5, 8.41, 9.46], [3.04, 8.59, 9.94], [0.56, 8.74, 10.72], [3.99, 8.94, 11.19], [3.77, 5.52, 11.64], [3.65, 8.0, 12.46], [3.44, 6.47, 12.91], [1.91, 6.26, 13.36], [4.38, 6.13, 14.17], [0.96, 5.92, 14.62], [1.17, 9.34, 15.07], [1.3, 6.86, 15.88], [1.51, 8.39, 16.33], [3.05, 8.6, 16.78], [0.57, 8.73, 17.6], [3.99, 8.94, 18.05], [3.78, 5.52, 18.5], [3.65, 8.0, 19.31], [3.44, 6.47, 19.76], [1.92, 6.25, 20.25], [4.38, 6.1, 21.02], [0.99, 6.0, 21.54], [1.29, 9.32, 21.71], [1.41, 6.99, 22.78], [1.6, 8.57, 23.1], [3.06, 8.99, 23.64], [0.55, 9.07, 24.22], [4.06, 9.86, 24.59], [3.82, 9.49, 26.15], [8.0, 1.3, 6.99], [6.86, 0.94, 7.92], [6.21, 4.46, 8.22], [6.18, 1.94, 8.99], [6.46, 3.45, 9.46], [7.99, 3.63, 9.94], [5.51, 3.79, 10.72], [8.94, 3.99, 11.19], [8.72, 0.57, 11.64], [8.6, 3.05, 12.46], [8.39, 1.51, 12.91], [6.86, 1.3, 13.36], [9.34, 1.17, 14.17], [5.92, 0.96, 14.62], [6.13, 4.38, 15.07], [6.26, 1.91, 15.88], [6.47, 3.44, 16.33], [8.0, 3.65, 16.78], [5.52, 3.78, 17.6], [8.94, 3.99, 18.05], [8.73, 0.57, 18.5], [8.6, 3.05, 19.31], [8.39, 1.51, 19.76], [6.82, 1.36, 20.08], [9.27, 1.1, 21.03], [5.96, 0.94, 21.36], [6.02, 4.48, 22.25], [6.35, 1.89, 22.61], [6.34, 3.33, 23.32], [7.86, 3.61, 23.89], [5.35, 3.18, 24.61], [8.93, 3.09, 24.97], [8.51, 0.1, 25.73], [8.0, 6.25, 6.99], [6.86, 5.9, 7.92], [6.21, 9.41, 8.22], [6.18, 6.89, 8.99], [6.46, 8.41, 9.46], [7.99, 8.59, 9.94], [5.51, 8.74, 10.72], [8.94, 8.94, 11.19], [8.72, 5.52, 11.64], [8.6, 8.0, 12.46], [8.39, 6.47, 12.91], [6.86, 6.26, 13.36], [9.34, 6.13, 14.17], [5.92, 5.92, 14.62], [6.13, 9.34, 15.07], [6.26, 6.86, 15.88], [6.47, 8.39, 16.33], [8.0, 8.6, 16.78], [5.52, 8.73, 17.6], [8.94, 8.94, 18.05], [8.73, 5.52, 18.5], [8.6, 8.0, 19.31], [8.39, 6.47, 19.76], [6.91, 6.2, 20.38], [9.38, 6.19, 21.04], [5.87, 5.95, 21.6], [6.36, 9.34, 21.78], [6.03, 6.99, 22.83], [6.47, 8.5, 23.16], [7.97, 8.38, 23.76], [5.55, 9.27, 24.26], [9.05, 8.72, 24.9], [9.37, 7.53, 25.97], [3.19, 6.28, 37.26], [4.18, 9.26, 37.81], [4.18, 9.25, 34.69], [3.19, 6.28, 34.35], [3.28, 6.22, 31.33], [4.16, 9.26, 31.42], [4.11, 9.22, 28.1], [3.16, 6.23, 28.19], [5.17, 2.32, 37.26], [6.16, 5.29, 37.81], [6.17, 5.28, 34.69], [5.17, 2.31, 34.35], [5.21, 2.39, 31.38], [6.19, 5.29, 31.62], [6.15, 5.28, 28.7], [5.44, 2.26, 28.34], [9.14, 4.3, 37.26], [0.22, 7.27, 37.81], [0.22, 7.27, 34.69], [9.13, 4.3, 34.35], [9.08, 4.27, 31.37], [0.24, 7.24, 31.36], [0.02, 7.26, 27.88], [9.18, 4.3, 28.27], [1.21, 0.34, 37.26], [2.2, 3.31, 37.81], [2.2, 3.3, 34.69], [1.21, 0.33, 34.35], [1.14, 0.32, 31.42], [2.19, 3.28, 31.35], [2.49, 3.18, 27.93], [1.12, 0.34, 28.34], [7.16, 8.26, 37.26], [8.15, 1.33, 37.81], [8.15, 1.32, 34.69], [7.15, 8.26, 34.35], [7.16, 8.21, 31.38], [8.13, 1.3, 31.45], [8.28, 1.4, 27.23], [7.03, 8.24, 28.33]], "relaxed_positions_A": [[3.04, 1.3, 6.99], [1.91, 0.94, 7.92], [1.26, 4.46, 8.22], [1.22, 1.94, 8.99], [1.5, 3.45, 9.46], [3.04, 3.63, 9.94], [0.56, 3.79, 10.72], [3.99, 3.99, 11.19], [3.77, 0.57, 11.64], [3.65, 3.05, 12.46], [3.44, 1.51, 12.91], [1.91, 1.3, 13.36], [4.38, 1.17, 14.17], [0.96, 0.96, 14.62], [1.17, 4.38, 15.07], [1.3, 1.91, 15.88], [1.51, 3.44, 16.33], [3.05, 3.65, 16.78], [0.57, 3.78, 17.6], [3.99, 3.99, 18.05], [3.78, 0.57, 18.5], [3.65, 3.05, 19.31], [3.44, 1.51, 19.76], [1.88, 1.42, 20.17], [4.39, 1.11, 21.02], [0.93, 0.95, 21.38], [1.17, 4.48, 22.09], [1.09, 1.87, 22.68], [1.45, 3.36, 23.19], [3.02, 3.29, 23.54], [0.49, 3.59, 24.5], [3.86, 2.43, 24.67], [3.1, 2.76, 26.05], [3.04, 6.25, 6.99], [1.91, 5.9, 7.92], [1.26, 9.41, 8.22], [1.22, 6.89, 8.99], [1.5, 8.41, 9.46], [3.04, 8.59, 9.94], [0.56, 8.74, 10.72], [3.99, 8.94, 11.19], [3.77, 5.52, 11.64], [3.65, 8.0, 12.46], [3.44, 6.47, 12.91], [1.91, 6.26, 13.36], [4.38, 6.13, 14.17], [0.96, 5.92, 14.62], [1.17, 9.34, 15.07], [1.3, 6.86, 15.88], [1.51, 8.39, 16.33], [3.05, 8.6, 16.78], [0.57, 8.73, 17.6], [3.99, 8.94, 18.05], [3.78, 5.52, 18.5], [3.65, 8.0, 19.31], [3.44, 6.47, 19.76], [1.92, 6.24, 20.24], [4.39, 6.09, 21.01], [1.0, 6.0, 21.54], [1.28, 9.32, 21.68], [1.43, 7.0, 22.76], [1.6, 8.58, 23.09], [3.07, 9.02, 23.58], [0.56, 9.1, 24.19], [4.06, 9.87, 24.57], [3.82, 9.47, 26.11], [8.0, 1.3, 6.99], [6.86, 0.94, 7.92], [6.21, 4.46, 8.22], [6.18, 1.94, 8.99], [6.46, 3.45, 9.46], [7.99, 3.63, 9.94], [5.51, 3.79, 10.72], [8.94, 3.99, 11.19], [8.72, 0.57, 11.64], [8.6, 3.05, 12.46], [8.39, 1.51, 12.91], [6.86, 1.3, 13.36], [9.34, 1.17, 14.17], [5.92, 0.96, 14.62], [6.13, 4.38, 15.07], [6.26, 1.91, 15.88], [6.47, 3.44, 16.33], [8.0, 3.65, 16.78], [5.52, 3.78, 17.6], [8.94, 3.99, 18.05], [8.73, 0.57, 18.5], [8.6, 3.05, 19.31], [8.39, 1.51, 19.76], [6.81, 1.37, 20.05], [9.27, 1.09, 21.02], [5.97, 0.94, 21.35], [6.04, 4.49, 22.26], [6.37, 1.91, 22.58], [6.37, 3.33, 23.33], [7.88, 3.6, 23.91], [5.34, 3.19, 24.58], [8.94, 3.09, 25.03], [8.51, 0.11, 25.72], [8.0, 6.25, 6.99], [6.86, 5.9, 7.92], [6.21, 9.41, 8.22], [6.18, 6.89, 8.99], [6.46, 8.41, 9.46], [7.99, 8.59, 9.94], [5.51, 8.74, 10.72], [8.94, 8.94, 11.19], [8.72, 5.52, 11.64], [8.6, 8.0, 12.46], [8.39, 6.47, 12.91], [6.86, 6.26, 13.36], [9.34, 6.13, 14.17], [5.92, 5.92, 14.62], [6.13, 9.34, 15.07], [6.26, 6.86, 15.88], [6.47, 8.39, 16.33], [8.0, 8.6, 16.78], [5.52, 8.73, 17.6], [8.94, 8.94, 18.05], [8.73, 5.52, 18.5], [8.6, 8.0, 19.31], [8.39, 6.47, 19.76], [6.91, 6.2, 20.36], [9.39, 6.19, 21.03], [5.88, 5.96, 21.6], [6.41, 9.35, 21.75], [6.03, 7.02, 22.81], [6.5, 8.53, 23.15], [7.99, 8.38, 23.75], [5.56, 9.32, 24.2], [9.06, 8.74, 24.92], [9.41, 7.51, 25.93], [3.19, 6.27, 37.17], [4.18, 9.24, 37.71], [4.18, 9.24, 34.6], [3.19, 6.27, 34.26], [3.27, 6.22, 31.24], [4.18, 9.24, 31.36], [4.15, 9.24, 28.1], [3.2, 6.22, 28.1], [5.17, 2.31, 37.17], [6.16, 5.28, 37.71], [6.16, 5.27, 34.6], [5.17, 2.3, 34.26], [5.22, 2.33, 31.28], [6.18, 5.28, 31.48], [6.18, 5.22, 28.52], [5.42, 2.24, 28.25], [9.13, 4.29, 37.17], [0.22, 7.26, 37.71], [0.22, 7.25, 34.6], [9.13, 4.28, 34.26], [9.11, 4.28, 31.27], [0.25, 7.24, 31.28], [0.11, 7.25, 27.87], [9.21, 4.29, 28.2], [1.21, 0.33, 37.17], [2.2, 3.3, 37.71], [2.2, 3.29, 34.6], [1.2, 0.32, 34.26], [1.2, 0.32, 31.3], [2.21, 3.28, 31.28], [2.42, 3.18, 27.93], [1.17, 0.31, 28.26], [7.15, 8.25, 37.17], [8.14, 1.32, 37.71], [8.14, 1.31, 34.6], [7.15, 8.25, 34.26], [7.17, 8.23, 31.3], [8.16, 1.29, 31.3], [8.29, 1.3, 27.37], [7.07, 8.2, 28.26]], "largest_force_eV_per_A": 0.069}, "notes_on_the_results": {"warnings": ["The joined cell has rearranged, moving an atom of O in SiO₂ by 3.0 Å, and another search could end elsewhere.", "Alone, the slab of SiO₂ has rearranged, moving an atom of O by 2.6 Å. Its bare levels are that slab's, and the work is measured against it.", "The method joins the film to the table's slab again only where under 0.5 J/m² of work is left, so this joined cell is the search's own, and may not be the lowest. A lower one would have a higher work, and could have another line-up and dipole.", "The comparison with measurements had each search's own bare slabs and joined cell, so it doesn't test a work that is found this way."]}, "run_times": ["structure search with the learned potential PET-MAD and D3 (172 atoms): 562 s on 16 vCPUs (AMD EPYC).", "r²SCAN+rVV10 potentials and edges of a bulk crystal in our DFT code (12 atoms): 4 s on 16 vCPUs (AMD EPYC).", "HSE06 band edges of a bulk crystal in our DFT code (12 atoms): 8 s on 16 vCPUs (AMD EPYC).", "r²SCAN+rVV10 relaxation of a slab in our DFT code, 5 runs (40 to 172 atoms): 27 to 629 s each on 16 vCPUs (AMD EPYC, Intel Xeon).", "r²SCAN+rVV10 single point of a slab in our DFT code, 5 runs (40 to 172 atoms): 76 to 534 s each on 16 vCPUs (Intel Xeon).", "r²SCAN+rVV10 single point of the table's slab in our DFT code (132 atoms): 222 s on 16 vCPUs (Intel Xeon).", "HSE06 band edges of SiO₂, at listed points and over the zone, in our DFT code (12 atoms): 13 s on 16 vCPUs (AMD EPYC)."]}